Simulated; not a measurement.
{"material": "Fddd Sc₂Se₃(001) on P-3m1 SnS₂(0001)", "family": "junctions of semiconductors and insulators", "design": {"substrate": "SnS2", "film": "Sc2Se3", "fit": 1}, "method": "One abrupt interface between two stoichiometric slabs in vacuum, at 0 K, with the film strained to the substrate. Indices are on the axes of each space group's standard setting. Each crystal was relaxed beforehand in r²SCAN+rVV10 in VASP. The learned potential PET-MAD ranked its faces and endings, and with D3 chose the arrangement, and but for magnetic metals and some other magnets set the film's thinning and inner displacements and each slab's far face, which DFT holds as they are. r²SCAN+rVV10 in our DFT code (PAW, 480 eV, dipole correction) relaxed up to 6 Å on each side of the interface, and the same atoms of each slab alone, for up to three pairs of endings. The values are those of the pair with the highest work of separation less the cost of its two cuts, which is the potential's less what the bare slabs gain in DFT. Band edges are those of the unstrained bulk crystals in HSE06, plus any spin–orbit shift from r²SCAN in VASP, lined up by the atoms' potentials in each slab's middle, and followed to the interface along any field there.", "check_against_measurements": {"summary": "The valence offsets were compared with published measurements on 103 pairs, whatever face was measured, and the conduction offsets on 40, many of them derived from measured gaps. They were 0.91 and 0.93 eV off (root mean square). Half of the valence offsets were within 0.38 eV, but 19 missed by over 1 eV, and the worst by 3.9 eV. Sorted afterwards, those with a face that is said to be made neutral by a partly filled plane, or with a warning of a field, did no better than predicting no change, and those with a gap of over 6 eV were about 1.2 eV off. The work and the dipole are unchecked. About a fifth of the library was added after this comparison: most of its magnets, ordered alloys and semimetals, every crystal of over 24 atoms, and those with Pr, Nd or a noble gas.", "properties": {"valence offset": {"bar": "missed, with a mean error in a change of 0.92 eV, against a bar of 0.35 and 1.76 for predicting no change", "least_change_taken_as_resolved": "0.95 eV"}, "conduction offset": {"bar": "missed, with a mean error in a change of 0.70 eV, against a bar of 0.35 and 1.42 for predicting no change", "least_change_taken_as_resolved": "0.95 eV"}}}, "known_limit": "Our DFT code often warns that a k-mesh, which is shifted off Γ, lacks the crystal's symmetry. For 107 bulk crystals with that warning, the HSE06 gaps were within 0.1 eV of VASP's. Its effect on the slabs is untested.", "warnings": ["Nothing tests how far the two crystals would react in time, or whether this interface could be grown. Other faces, endings or oxygen contents can give very different values."], "substrate": {"formula": "SnS2", "space_group": "P-3m1", "lattice_lengths_A": [3.664, 3.664, 5.928], "face": "(0001)", "cells_in_the_ending": 1, "outer_planes_before_relaxing": "S, Sn at 1.5 Å, S at 2.9 Å", "on_the_relaxed_bare_face": "each element's outermost atom lies at a depth of 0.0 Å for S and 1.5 Å for Sn", "hse06_gap_eV": 2.28, "r2scan_rvv10_gap_without_spin_orbit_coupling_eV": 1.69, "spin_orbit_coupling_included": true, "bare_ionisation_energy_eV": 7.31, "bare_electron_affinity_eV": 5.03}, "film": {"formula": "Sc2Se3", "space_group": "Fddd", "lattice_lengths_A": [7.689, 10.84, 23.003], "face": "(001)", "cells_in_the_ending": 1, "outer_planes_before_relaxing": "ScSe₂, Sc₂Se₂ at 1.9 Å", "on_the_relaxed_bare_face": "each element's outermost atom lies at a depth of 0.0 Å for Se and 0.4 Å for Sc", "note": "The lattice lengths are the unstrained crystal's, and the bare levels the strained film's.", "hse06_gap_eV": 1.25, "r2scan_rvv10_gap_without_spin_orbit_coupling_eV": 0.9, "spin_orbit_coupling_included": true, "bare_ionisation_energy_eV": 5.31, "bare_electron_affinity_eV": 4.06}, "fit": "3 cells of Sc₂Se₃(001) on 10 of SnS₂(0001), with [110] along [1-100], in 116.3 Å² and 240 atoms; the film is strained by −2.6% and −4.5% in the plane and +1.9% along its normal", "values": {"valence_offset_eV": 1.97, "conduction_offset_eV": 0.94, "work_of_separation_J_per_m2": 0.29, "shortest_distance_across_A": 3.01, "interface_dipole_eV": -0.03, "alignment": "staggered (type II), with the lower conduction edge in SnS₂ and the higher valence edge in Sc₂Se₃"}, "standard_errors": {}, "definitions": {"valence_offset_eV": "The film's valence edge less the substrate's.", "conduction_offset_eV": "The film's conduction edge less the substrate's.", "work_of_separation_J_per_m2": "The energy to part the interface into two relaxed slabs, with the film still strained.", "shortest_distance_across_A": "The shortest distance between an atom of the substrate and one of the film.", "interface_dipole_eV": "How far joining raises the film's levels against the substrate's, from where a common vacuum level puts them."}, "search": ["the learned potential PET-MAD, with D3's dispersion, relaxed 32 placings, and has a work of separation of 0.42 J/m² for this one", "SnS₂ ends, before relaxing and in one cell of its face, in S, Sn at 1.5 Å, S at 2.9 Å", "Sc₂Se₃ ends, before relaxing and in one cell of its face, in ScSe₂, Sc₂Se₂ at 1.9 Å"], "other_endings": [], "bonding": "shortest distance across 3.01 Å (Sc–S, the film's atom first); contacts within 1.17 times their covalent radii and 0.7 Å of both atoms' shortest: Sc–S 2.6 per nm² at 3.01–3.10 Å", "structure": {"cell_A": [[0.0, 6.346, 0.0], [-18.32, 0.0, 0.0], [0.0, 0.0, 60.48]], "symbols": "S Sn S S Sn S S Sn S S Sn S S Sn S S Sn S S Sn S S Sn S S Sn S S Sn S S Sn S S Sn S S Sn S S Sn S S Sn S S Sn S S Sn S S Sn S S Sn S S Sn S S Sn S S Sn S S Sn S S Sn S S Sn S S Sn S S Sn S S Sn S S Sn S S Sn S S Sn S S Sn S S Sn S S Sn S S Sn S S Sn S S Sn S S Sn S S Sn S S Sn S Sc Se Se Sc Se Se Sc Se Se Sc Sc Se Se Sc Se Se Sc Se Se Sc Sc Se Se Sc Se Se Sc Se Se Sc Sc Se Se Sc Se Se Sc Se Se Sc Sc Se Se Sc Se Se Sc Se Se Sc Sc Se Se Sc Se Se Sc Se Se Sc Sc Se Se Sc Se Se Sc Se Se Sc Sc Se Se Sc Se Se Sc Se Se Sc Sc Se Se Sc Se Se Sc Se Se Sc Sc Se Se Sc Se Se Sc Se Se Sc Sc Se Se Sc Se Se Sc Se Se Sc Sc Se Se Sc Se Se Sc Se Se Sc", "substrate_atoms": 120, "positions_from_the_learned_potential_A": [[-12.82, 1.06, 7.76], [-14.65, 0.0, 9.23], [-14.66, 2.12, 10.69], [-12.82, 1.06, 13.69], [-14.66, -0.0, 15.15], [-14.66, 2.12, 16.62], [-12.82, 1.06, 19.62], [-14.66, -0.0, 21.08], [-14.66, 2.12, 22.54], [-12.8, 1.04, 25.42], [-14.66, 0.02, 26.83], [-14.61, 2.06, 28.34], [-14.65, 4.23, 7.76], [-16.49, 3.18, 9.23], [-16.49, 5.29, 10.69], [-14.66, 4.23, 13.69], [-16.49, 3.17, 15.15], [-16.49, 5.29, 16.62], [-14.66, 4.23, 19.62], [-16.49, 3.17, 21.08], [-16.49, 5.29, 22.54], [-14.64, 4.22, 25.44], [-16.45, 3.18, 26.95], [-16.35, 5.29, 28.39], [-9.16, 1.06, 7.76], [-10.99, 0.0, 9.23], [-10.99, 2.12, 10.69], [-9.16, 1.06, 13.69], [-10.99, -0.0, 15.15], [-10.99, 2.12, 16.62], [-9.16, 1.06, 19.62], [-10.99, -0.0, 21.08], [-10.99, 2.12, 22.54], [-9.08, 1.07, 25.48], [-10.96, 0.02, 26.88], [-10.98, 2.15, 28.33], [-10.99, 4.23, 7.76], [-12.82, 3.18, 9.23], [-12.82, 5.29, 10.69], [-10.99, 4.23, 13.69], [-12.82, 3.17, 15.15], [-12.82, 5.29, 16.62], [-10.99, 4.23, 19.62], [-12.82, 3.17, 21.08], [-12.82, 5.29, 22.54], [-11.01, 4.25, 25.42], [-12.81, 3.17, 26.88], [-12.8, 5.3, 28.43], [-5.49, 1.06, 7.76], [-7.33, 0.0, 9.23], [-7.33, 2.12, 10.69], [-5.5, 1.06, 13.69], [-7.33, -0.0, 15.15], [-7.33, 2.12, 16.62], [-5.5, 1.06, 19.62], [-7.33, -0.0, 21.08], [-7.33, 2.12, 22.54], [-5.48, 1.08, 25.59], [-7.31, 6.34, 27.01], [-7.35, 2.06, 28.57], [-7.33, 4.23, 7.76], [-9.16, 3.18, 9.23], [-9.16, 5.29, 10.69], [-7.33, 4.23, 13.69], [-9.16, 3.17, 15.15], [-9.16, 5.29, 16.62], [-7.33, 4.23, 19.62], [-9.16, 3.17, 21.08], [-9.16, 5.29, 22.54], [-7.26, 4.2, 25.58], [-9.19, 3.2, 26.89], [-9.22, 5.28, 28.36], [-1.83, 1.06, 7.76], [-3.66, 0.0, 9.23], [-3.66, 2.12, 10.69], [-1.83, 1.06, 13.69], [-3.66, -0.0, 15.15], [-3.66, 2.12, 16.62], [-1.83, 1.06, 19.62], [-3.66, -0.0, 21.08], [-3.66, 2.12, 22.54], [-1.79, 1.04, 25.64], [-3.66, 6.34, 27.05], [-3.64, 2.11, 28.51], [-3.66, 4.23, 7.76], [-5.49, 3.18, 9.23], [-5.5, 5.29, 10.69], [-3.66, 4.23, 13.69], [-5.5, 3.17, 15.15], [-5.5, 5.29, 16.62], [-3.66, 4.23, 19.62], [-5.5, 3.17, 21.08], [-5.5, 5.29, 22.54], [-3.67, 4.24, 25.6], [-5.47, 3.16, 27.1], [-5.51, 5.33, 28.54], [-16.49, 1.06, 7.76], [-18.32, 0.0, 9.23], [-0.0, 2.12, 10.69], [-16.49, 1.06, 13.69], [0.0, 0.0, 15.15], [0.0, 2.12, 16.62], [-16.49, 1.06, 19.62], [0.0, 0.0, 21.08], [0.0, 2.12, 22.54], [-16.58, 1.07, 25.51], [-18.29, 6.32, 27.1], [-18.26, 2.19, 28.58], [-18.32, 4.23, 7.76], [-1.83, 3.18, 9.23], [-1.83, 5.29, 10.69], [0.0, 4.23, 13.69], [-1.83, 3.17, 15.15], [-1.83, 5.29, 16.62], [0.0, 4.23, 19.62], [-1.83, 3.17, 21.08], [-1.83, 5.29, 22.54], [-0.01, 4.24, 25.58], [-1.82, 3.18, 27.04], [-1.81, 5.24, 28.56], [-15.86, 4.29, 52.34], [-14.38, 6.33, 52.72], [-17.34, 2.25, 52.71], [-15.86, 1.12, 50.79], [-17.45, 5.39, 50.64], [-14.27, 3.19, 50.64], [-12.81, 5.35, 50.81], [-17.39, 2.16, 48.81], [-14.32, 0.08, 48.81], [-15.86, 4.29, 48.72], [-15.86, 1.12, 46.84], [-14.32, 3.26, 46.82], [-17.4, 5.32, 46.82], [-0.59, 0.06, 44.89], [-14.33, 0.05, 44.88], [-17.38, 2.18, 44.88], [-15.86, 4.29, 44.88], [-17.41, 5.32, 42.96], [-14.3, 3.26, 42.96], [-15.85, 1.12, 42.92], [-0.59, 0.06, 40.99], [-17.36, 2.2, 40.95], [-14.36, 0.03, 40.95], [-0.59, 3.23, 39.03], [-14.33, 3.23, 39.03], [-17.38, 5.34, 39.02], [-15.86, 1.11, 39.02], [-14.34, 0.03, 37.09], [-17.37, 2.2, 37.09], [-12.8, 2.17, 37.07], [-0.6, 3.22, 35.12], [-17.36, 5.35, 35.17], [-14.34, 3.21, 35.15], [-15.87, 4.29, 33.16], [-17.35, 2.13, 33.21], [-14.36, 0.07, 33.17], [-12.81, 2.17, 33.16], [-14.33, 3.27, 31.31], [-17.45, 5.3, 31.34], [-0.55, 3.15, 31.34], [-9.75, 0.06, 52.34], [-8.28, 2.1, 52.72], [-11.23, 4.36, 52.71], [-9.75, 3.24, 50.79], [-11.34, 1.16, 50.64], [-8.16, 5.31, 50.64], [-6.7, 1.12, 50.81], [-11.29, 4.27, 48.81], [-8.21, 2.19, 48.81], [-9.75, 0.06, 48.72], [-9.75, 3.23, 46.84], [-8.21, 5.38, 46.82], [-11.29, 1.09, 46.82], [-12.8, 2.17, 44.89], [-8.22, 2.17, 44.88], [-11.27, 4.29, 44.88], [-9.75, 0.06, 44.88], [-11.3, 1.09, 42.96], [-8.19, 5.38, 42.96], [-9.75, 3.23, 42.92], [-12.8, 2.18, 40.99], [-11.25, 4.32, 40.95], [-8.25, 2.15, 40.95], [-12.8, 5.35, 39.03], [-8.22, 5.35, 39.03], [-11.28, 1.11, 39.02], [-9.75, 3.23, 39.02], [-8.24, 2.14, 37.09], [-11.26, 4.32, 37.09], [-6.7, 4.29, 37.07], [-12.8, 5.35, 35.11], [-11.26, 1.13, 35.15], [-8.24, 5.34, 35.17], [-9.74, 0.06, 33.15], [-11.26, 4.27, 33.17], [-8.26, 2.22, 33.21], [-6.67, 4.32, 33.19], [-8.16, 5.4, 31.34], [-11.29, 1.07, 31.32], [-12.81, 5.34, 31.32], [-3.65, 2.18, 52.34], [-2.17, 4.21, 52.72], [-5.12, 0.13, 52.71], [-3.65, 5.35, 50.79], [-5.23, 3.27, 50.64], [-2.06, 1.08, 50.64], [-0.59, 3.23, 50.81], [-5.18, 0.04, 48.81], [-2.1, 4.31, 48.81], [-3.64, 2.17, 48.72], [-3.64, 5.35, 46.84], [-2.1, 1.15, 46.82], [-5.18, 3.2, 46.82], [-6.7, 4.29, 44.89], [-2.12, 4.28, 44.88], [-5.17, 0.06, 44.88], [-3.64, 2.17, 44.88], [-5.2, 3.21, 42.96], [-2.09, 1.14, 42.96], [-3.64, 5.35, 42.92], [-6.69, 4.29, 40.99], [-5.14, 0.09, 40.95], [-2.14, 4.26, 40.95], [-6.7, 1.12, 39.03], [-2.11, 1.12, 39.03], [-5.17, 3.23, 39.02], [-3.64, 5.35, 39.02], [-2.13, 4.26, 37.09], [-5.16, 0.09, 37.09], [-0.59, 0.06, 37.07], [-6.69, 1.13, 35.12], [-5.14, 3.26, 35.17], [-2.14, 1.09, 35.17], [-3.64, 2.17, 33.16], [-5.17, 0.08, 33.17], [-2.13, 4.27, 33.18], [-0.62, 0.04, 33.2], [-2.13, 1.1, 31.33], [-5.16, 3.25, 31.33], [-6.74, 1.21, 31.33]], "relaxed_positions_A": [[-12.82, 1.06, 7.76], [-14.65, 0.0, 9.23], [-14.66, 2.12, 10.69], [-12.82, 1.06, 13.69], [-14.66, 0.0, 15.15], [-14.66, 2.12, 16.62], [-12.82, 1.06, 19.62], [-14.66, 0.0, 21.08], [-14.66, 2.12, 22.54], [-12.79, 1.04, 25.41], [-14.65, 0.01, 26.83], [-14.6, 2.06, 28.34], [-14.65, 4.23, 7.76], [-16.49, 3.18, 9.23], [-16.49, 5.29, 10.69], [-14.66, 4.23, 13.69], [-16.49, 3.17, 15.15], [-16.49, 5.29, 16.62], [-14.66, 4.23, 19.62], [-16.49, 3.17, 21.08], [-16.49, 5.29, 22.54], [-14.64, 4.21, 25.44], [-16.46, 3.18, 26.97], [-16.34, 5.29, 28.41], [-9.16, 1.06, 7.76], [-10.99, 0.0, 9.23], [-10.99, 2.12, 10.69], [-9.16, 1.06, 13.69], [-10.99, 0.0, 15.15], [-10.99, 2.12, 16.62], [-9.16, 1.06, 19.62], [-10.99, 0.0, 21.08], [-10.99, 2.12, 22.54], [-9.08, 1.06, 25.48], [-10.97, 0.01, 26.88], [-10.98, 2.15, 28.33], [-10.99, 4.23, 7.76], [-12.82, 3.18, 9.23], [-12.82, 5.29, 10.69], [-10.99, 4.23, 13.69], [-12.82, 3.17, 15.15], [-12.82, 5.29, 16.62], [-10.99, 4.23, 19.62], [-12.82, 3.17, 21.08], [-12.82, 5.29, 22.54], [-11.0, 4.25, 25.41], [-12.81, 3.17, 26.89], [-12.8, 5.29, 28.4], [-5.49, 1.06, 7.76], [-7.33, 0.0, 9.23], [-7.33, 2.12, 10.69], [-5.5, 1.06, 13.69], [-7.33, 0.0, 15.15], [-7.33, 2.12, 16.62], [-5.5, 1.06, 19.62], [-7.33, 0.0, 21.08], [-7.33, 2.12, 22.54], [-5.47, 1.08, 25.61], [-7.31, 6.35, 27.03], [-7.36, 2.09, 28.55], [-7.33, 4.23, 7.76], [-9.16, 3.18, 9.23], [-9.16, 5.29, 10.69], [-7.33, 4.23, 13.69], [-9.16, 3.17, 15.15], [-9.16, 5.29, 16.62], [-7.33, 4.23, 19.62], [-9.16, 3.17, 21.08], [-9.16, 5.29, 22.54], [-7.25, 4.21, 25.59], [-9.18, 3.19, 26.89], [-9.23, 5.28, 28.37], [-1.83, 1.06, 7.76], [-3.66, 0.0, 9.23], [-3.66, 2.12, 10.69], [-1.83, 1.06, 13.69], [-3.66, 0.0, 15.15], [-3.66, 2.12, 16.62], [-1.83, 1.06, 19.62], [-3.66, 0.0, 21.08], [-3.66, 2.12, 22.54], [-1.79, 1.04, 25.66], [-3.66, 6.35, 27.09], [-3.64, 2.12, 28.54], [-3.66, 4.23, 7.76], [-5.49, 3.18, 9.23], [-5.5, 5.29, 10.69], [-3.66, 4.23, 13.69], [-5.5, 3.17, 15.15], [-5.5, 5.29, 16.62], [-3.66, 4.23, 19.62], [-5.5, 3.17, 21.08], [-5.5, 5.29, 22.54], [-3.66, 4.25, 25.62], [-5.47, 3.17, 27.12], [-5.51, 5.33, 28.56], [-16.49, 1.06, 7.76], [-18.32, 0.0, 9.23], [-0.0, 2.12, 10.69], [-16.49, 1.06, 13.69], [0.0, 0.0, 15.15], [0.0, 2.12, 16.62], [-16.49, 1.06, 19.62], [0.0, 0.0, 21.08], [0.0, 2.12, 22.54], [-16.59, 1.07, 25.52], [-18.29, 6.32, 27.12], [-18.25, 2.18, 28.58], [-18.32, 4.23, 7.76], [-1.83, 3.18, 9.23], [-1.83, 5.29, 10.69], [0.0, 4.23, 13.69], [-1.83, 3.17, 15.15], [-1.83, 5.29, 16.62], [0.0, 4.23, 19.62], [-1.83, 3.17, 21.08], [-1.83, 5.29, 22.54], [-0.01, 4.25, 25.59], [-1.82, 3.18, 27.06], [-1.81, 5.25, 28.58], [-15.87, 4.29, 52.39], [-14.39, 6.33, 52.78], [-17.34, 2.25, 52.77], [-15.87, 1.12, 50.85], [-17.46, 5.39, 50.7], [-14.28, 3.19, 50.7], [-12.82, 5.35, 50.87], [-17.4, 2.15, 48.87], [-14.32, 0.08, 48.87], [-15.86, 4.29, 48.78], [-15.86, 1.11, 46.9], [-14.32, 3.26, 46.88], [-17.4, 5.32, 46.88], [-0.6, 0.05, 44.95], [-14.34, 0.05, 44.94], [-17.39, 2.17, 44.94], [-15.87, 4.29, 44.94], [-17.42, 5.32, 43.02], [-14.31, 3.26, 43.02], [-15.86, 1.11, 42.98], [-0.6, 0.06, 41.05], [-17.36, 2.2, 41.01], [-14.36, 0.03, 41.01], [-0.6, 3.23, 39.09], [-14.34, 3.23, 39.09], [-17.39, 5.34, 39.08], [-15.86, 1.11, 39.08], [-14.35, 0.03, 37.15], [-17.38, 2.2, 37.15], [-12.81, 2.17, 37.12], [-0.6, 3.22, 35.21], [-17.37, 5.36, 35.18], [-14.35, 3.2, 35.16], [-15.87, 4.29, 33.2], [-17.36, 2.13, 33.26], [-14.36, 0.07, 33.22], [-12.81, 2.17, 33.19], [-14.34, 3.28, 31.3], [-17.46, 5.29, 31.34], [-0.57, 3.16, 31.45], [-9.76, 0.06, 52.39], [-8.28, 2.1, 52.78], [-11.24, 4.36, 52.77], [-9.76, 3.23, 50.85], [-11.35, 1.16, 50.7], [-8.17, 5.31, 50.7], [-6.71, 1.12, 50.87], [-11.3, 4.27, 48.87], [-8.22, 2.19, 48.87], [-9.76, 0.06, 48.78], [-9.76, 3.23, 46.9], [-8.22, 5.38, 46.88], [-11.3, 1.08, 46.88], [-12.81, 2.17, 44.95], [-8.23, 2.17, 44.94], [-11.28, 4.29, 44.94], [-9.76, 0.06, 44.94], [-11.31, 1.09, 43.02], [-8.2, 5.37, 43.02], [-9.76, 3.23, 42.98], [-12.81, 2.17, 41.05], [-11.26, 4.32, 41.01], [-8.26, 2.14, 41.01], [-12.81, 5.35, 39.09], [-8.23, 5.35, 39.09], [-11.28, 1.11, 39.08], [-9.76, 3.23, 39.08], [-8.24, 2.14, 37.15], [-11.27, 4.32, 37.15], [-6.7, 4.29, 37.12], [-12.81, 5.34, 35.2], [-11.27, 1.14, 35.16], [-8.24, 5.33, 35.18], [-9.75, 0.05, 33.19], [-11.26, 4.27, 33.22], [-8.26, 2.21, 33.26], [-6.68, 4.31, 33.23], [-8.16, 5.4, 31.33], [-11.3, 1.06, 31.31], [-12.81, 5.34, 31.42], [-3.65, 2.18, 52.39], [-2.18, 4.21, 52.78], [-5.13, 0.13, 52.77], [-3.65, 5.35, 50.85], [-5.24, 3.27, 50.7], [-2.06, 1.07, 50.7], [-0.6, 3.23, 50.87], [-5.19, 0.04, 48.87], [-2.11, 4.31, 48.87], [-3.65, 2.17, 48.78], [-3.65, 5.34, 46.9], [-2.11, 1.14, 46.88], [-5.19, 3.2, 46.88], [-6.7, 4.28, 44.95], [-2.12, 4.28, 44.94], [-5.18, 0.06, 44.94], [-3.65, 2.17, 44.94], [-5.2, 3.2, 43.02], [-2.1, 1.14, 43.02], [-3.65, 5.34, 42.98], [-6.7, 4.29, 41.05], [-5.15, 0.09, 41.01], [-2.15, 4.26, 41.01], [-6.7, 1.12, 39.09], [-2.12, 1.12, 39.09], [-5.18, 3.22, 39.08], [-3.65, 5.34, 39.08], [-2.14, 4.26, 37.15], [-5.16, 0.09, 37.15], [-0.6, 0.06, 37.12], [-6.7, 1.12, 35.21], [-5.15, 3.26, 35.18], [-2.15, 1.08, 35.18], [-3.65, 2.17, 33.19], [-5.16, 0.07, 33.23], [-2.14, 4.28, 33.23], [-0.62, 0.04, 33.23], [-2.12, 1.11, 31.32], [-5.17, 3.23, 31.32], [-6.73, 1.18, 31.44]], "largest_force_eV_per_A": 0.011}, "notes_on_the_results": {"warnings": ["In the slab of Sc₂Se₃, the elements' potentials have shifted from the bulk's by amounts that differ by 0.27 eV, and their mean places its edges."]}, "run_times": ["structure search with the learned potential PET-MAD and D3 (240 atoms): 314 s on 16 vCPUs (Intel Xeon).", "r²SCAN+rVV10 potentials and edges of a bulk crystal in our DFT code, 2 runs (3 to 20 atoms): 4 to 9 s each on 16 vCPUs (AMD EPYC).", "HSE06 band edges of a bulk crystal in our DFT code (3 atoms): 7 s on 16 vCPUs (Intel Xeon).", "HSE06 band edges of a bulk crystal in our DFT code (20 atoms): 35 s on 60 vCPUs (AMD EPYC).", "r²SCAN+rVV10 relaxation of a slab in our DFT code (240 atoms): 563 s on 60 vCPUs (Intel Xeon).", "r²SCAN+rVV10 single point of a slab in our DFT code (240 atoms): 369 s on 60 vCPUs (AMD EPYC).", "r²SCAN+rVV10 relaxation of a slab in our DFT code, 2 runs (120 atoms): 65 to 282 s each on 16 vCPUs (AMD EPYC).", "r²SCAN+rVV10 single point of a slab in our DFT code, 2 runs (120 atoms): 43 to 140 s each on 16 vCPUs (AMD EPYC)."]}